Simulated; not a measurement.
{"series": "Thermal ALD from Mo(N(CH3)2)4 and (CH3)2NNH2", "what_changes": "the film or its face", "about": "These values are gathered from the members' own records, and the series may have further members that aren't given here. A pair of members is compared in the methods that have both. The methods disagree on it if two put it in opposite orders, each by more than any stated margin, and it's otherwise too close to tell if one is within that margin. Signs are counted likewise. A percentage is null where the mean size is within the margin. Agreement between methods doesn't show that they're right.", "quantities": [{"quantity": "the lowest temperature at which one dose of the precursor by itself leaves a C atom a nm² in broken ligands, in K", "methods_and_checks": ["Our own mean-field simulations of thermal ALD on one face of the film, every 25 °C from 50 to 650 °C, with rate constants from plane-wave DFT: rev-vdW-DF2's structures and vibrations, and each functional's single points. Doses are 10 Pa of the precursor for 2 s and 100 Pa of each co-reactant for 10 s. optB88-vdW is close kin to rev-vdW-DF2, and RPBE has no dispersion, which can give a molecule a false barrier to landing. The model has only the film's own surface and buries free carbon only where a quantity says so, so it can miss the decomposition that ends a real window. It assumes that by-products never return, so that an uphill cycle can run, that a dose of Si or B limits itself, and that just one layer of a compound film can react in a cycle, and mixes freely. It also assumes that H and a co-reactant's own species don't crowd the precursor's, though in DFT's layers they do. Many windows rest on that, so a note gives rev-vdW-DF2's value with shared crowding where it differs. Each cycle has its own list of steps, whose choice can change a carbon-bearing precursor's growth hundreds of times, and decide whether there is any. A full layer can jam, since a step's products need their whole size in it, which can give a false lack of growth. Growth can be very sensitive to those sizes: making one residue 7% smaller cut one cycle's a hundredfold, and giving fragments that differ only in H their own sizes, in place of one, moved some onsets by over 200 K, in several functionals alike. Growth counts as the film's where it's near its composition, the precursor doesn't go on depositing with its residues, and no one foreign solid stays favoured, with over one atom a nm² of its foreign elements on the face, through all the doses (in unlimited growth, the precursor's) of the last cycle, or of most of the last ones where they swing. One usually is after some dose, so a real film may be impure. Growth doesn't count as self-limited where a longer dose of the precursor, or of a co-reactant with Al or Zn, was found to raise the deposit steeply, to several layers. All four functionals put every checked deposition from a halide, a carbonyl or RuO4 too far uphill, by about half of its enthalpy's mean size, so a lack of growth, or etching, may be false even where they agree. This model missed our pass mark against published processes (70% of each outcome right, and temperatures within 50 K, better than guessing their median and 75% in order). So did an earlier version, whose cases guided its changes. It ran at its own doses, on flat faces, and is fitted to no case, but wasn't built blind to any. Growth counted, self-limited or not, at any temperature that the paper tried, unless one foreign solid stayed favoured. The figures are rev-vdW-DF2's. Its new cases are too few for a pass. Of 6 processes that grew the metal, it grew it in 3, but all of those are just old cases with one more dose. In 6 that grew an oxide or a nitride, it grew no metal, but nothing else either. For 7 precursors, its temperatures of decomposition were a mean 219 K from the published ones (42% of the absolute temperature; +162 K with its sign), or 120 K (23%; +40 K) if their carbon can become graphite, against 85 K for guessing their median. Many of the published ones are only upper bounds, and one is disputed. On the old cases, which are no test of the changes, it grew the metal in 19 of the 24 that did (RPBE in 4, and rev-vdW-DF2 in 2 if every adsorbate crowds every other), and wrongly in 3 of the 11 that didn't. It was off by 78 K (16%; +58 K) in 18 lowest reported temperatures of growth, against 47 K for guessing, and by 267 K (50%; +255 K) in 8 of decomposition, or 126 K (24%; +37 K) with graphite, against 86 K. Temperatures outside 50 to 650 °C count as those ends, and without graphite 9 of the 15 precursors didn't decompose below 650 °C. Most of the processes that grew the metal burn the ligands of Ru, Rh or Ir, and none confirms the model's growth from a chloride, or of a silicide or an aluminide. The model also missed our pass mark on published processes for Co, Cu, Ni, Pt, W and four nitrides, with no silicide or aluminide among them. They were listed beforehand, but the model was then changed after runs on closely related cycles, and a few weren't calculated. In rev-vdW-DF2 it grew the metal in 13 of 15 that did (7 if every adsorbate crowds every other, and 4 in RPBE), though two of those were only a Cu precursor's own decomposition. The count stayed at 13 until more of nitrogen's steps were added, which made it 14, but that came after these results had been seen, so the gain is no test. It grew the metal in just 2 of 12 more that had been set aside as poorer tests. It grew a conducting nitride in 2 of 10 that did, and only from 450 °C. Of 28 that gave an oxide, another nitride or nothing, it wrongly grew the conductor in 11 (4 with that crowding), and nothing in 14. With O₂ or O₃ as the only co-reactant, all 12 processes of Co, Cu, Ni and W really gave oxides, but it gave the metal in 7. It was off by a mean 122 K (23% of the absolute temperature; +89 K with its sign) in 11 lowest reported temperatures of growth, most of all on the nitrides, against 79 K for guessing their median. In 11 temperatures of decomposition, many only bounds and none on Cu or Ni, it was off by 264 K (51%; +264 K), or 135 K (26%; +84 K) with graphite, against 66 K. Those figures count as 650 °C the 2 that didn't grow below that, and the 7 that didn't decompose (1 with graphite)."], "members": [{"member": "Mo(110)", "note": "Perhaps lower in rev-vdW-DF2, r²SCAN+rVV10, optB88-vdW and RPBE. The precursor's carbon has no sink in the model's main runs, so any that stays shuts the face, and limits the growth by assumption. A lack of deposition by the precursor alone, or a window's upper end, is therefore no sign that it's stable. In the other limit, if its carbon can also become graphite with no barrier, which may be too easy, the precursor alone first goes on depositing at 525 °C in rev-vdW-DF2. Only bare C atoms and chains become graphite, so any other fragments can jam the face, and delay that by over 100 K. Near or below the simulated amounts of C*, DFT's layers rebuild the face or react, so their saturation is unsure, and a real face may go on reacting.", "rev-vdW-DF2": 323.0, "r²SCAN+rVV10": 323.0, "optB88-vdW": 323.0, "RPBE": 323.0}, {"member": "β-Mo₂N(001)", "note": "Perhaps lower in rev-vdW-DF2, r²SCAN+rVV10, optB88-vdW and RPBE. On a nitride the model has only some of the states through which a real cycle may run, and the metal has to lose its halogens and organic ligands before it joins the film. That can decide the outcome, so a lack of growth may be false. The precursor's carbon has no sink in the model's main runs, so any that stays shuts the face, and limits the growth by assumption. A lack of deposition by the precursor alone, or a window's upper end, is therefore no sign that it's stable. In the other limit, if its carbon can also become graphite with no barrier, which may be too easy, the precursor alone first goes on depositing at 300 °C in rev-vdW-DF2. Only bare C atoms and chains become graphite, so any other fragments can jam the face, and delay that by over 100 K. Near or below the simulated amounts of C* and N*, DFT's layers rebuild the face or react, so their saturation is unsure, and a real face may go on reacting.", "rev-vdW-DF2": 323.0, "r²SCAN+rVV10": 323.0, "optB88-vdW": 323.0, "RPBE": 323.0}], "agreement": {"margin": 25.0, "all methods but RPBE": {"on_each_member's_sign": {"agree": 2, "disagree": 0}, "on_each_pair's_order": {"agree": 0, "disagree": 0, "too_close_to_tell": 1}}, "all methods": {"on_each_member's_sign": {"agree": 2, "disagree": 0}, "on_each_pair's_order": {"agree": 0, "disagree": 0, "too_close_to_tell": 1}}, "r²SCAN+rVV10 against rev-vdW-DF2": {"on_each_member's_sign": {"agree": 2, "disagree": 0}, "on_each_pair's_order": {"agree": 0, "disagree": 0, "too_close_to_tell": 1}, "mean_difference": 0.0, "mean_absolute_difference_as_percent_of_the_mean_size": 0.0, "mean_absolute_difference_in_changes_between_members_as_percent_of_their_mean_size": null}, "optB88-vdW against rev-vdW-DF2": {"on_each_member's_sign": {"agree": 2, "disagree": 0}, "on_each_pair's_order": {"agree": 0, "disagree": 0, "too_close_to_tell": 1}, "mean_difference": 0.0, "mean_absolute_difference_as_percent_of_the_mean_size": 0.0, "mean_absolute_difference_in_changes_between_members_as_percent_of_their_mean_size": null}, "RPBE against rev-vdW-DF2": {"on_each_member's_sign": {"agree": 2, "disagree": 0}, "on_each_pair's_order": {"agree": 0, "disagree": 0, "too_close_to_tell": 1}, "mean_difference": 0.0, "mean_absolute_difference_as_percent_of_the_mean_size": 0.0, "mean_absolute_difference_in_changes_between_members_as_percent_of_their_mean_size": null}}}, {"quantity": "the lowest temperature at which the precursor by itself goes on depositing if its carbon can also become graphite with no barrier, in K", "methods_and_checks": ["Our own mean-field simulations of thermal ALD on one face of the film, every 25 °C from 50 to 650 °C, with rate constants from plane-wave DFT: rev-vdW-DF2's structures and vibrations, and each functional's single points. Doses are 10 Pa of the precursor for 2 s and 100 Pa of each co-reactant for 10 s. optB88-vdW is close kin to rev-vdW-DF2, and RPBE has no dispersion, which can give a molecule a false barrier to landing. The model has only the film's own surface and buries free carbon only where a quantity says so, so it can miss the decomposition that ends a real window. It assumes that by-products never return, so that an uphill cycle can run, that a dose of Si or B limits itself, and that just one layer of a compound film can react in a cycle, and mixes freely. It also assumes that H and a co-reactant's own species don't crowd the precursor's, though in DFT's layers they do. Many windows rest on that, so a note gives rev-vdW-DF2's value with shared crowding where it differs. Each cycle has its own list of steps, whose choice can change a carbon-bearing precursor's growth hundreds of times, and decide whether there is any. A full layer can jam, since a step's products need their whole size in it, which can give a false lack of growth. Growth can be very sensitive to those sizes: making one residue 7% smaller cut one cycle's a hundredfold, and giving fragments that differ only in H their own sizes, in place of one, moved some onsets by over 200 K, in several functionals alike. Growth counts as the film's where it's near its composition, the precursor doesn't go on depositing with its residues, and no one foreign solid stays favoured, with over one atom a nm² of its foreign elements on the face, through all the doses (in unlimited growth, the precursor's) of the last cycle, or of most of the last ones where they swing. One usually is after some dose, so a real film may be impure. Growth doesn't count as self-limited where a longer dose of the precursor, or of a co-reactant with Al or Zn, was found to raise the deposit steeply, to several layers. All four functionals put every checked deposition from a halide, a carbonyl or RuO4 too far uphill, by about half of its enthalpy's mean size, so a lack of growth, or etching, may be false even where they agree. This model missed our pass mark against published processes (70% of each outcome right, and temperatures within 50 K, better than guessing their median and 75% in order). So did an earlier version, whose cases guided its changes. It ran at its own doses, on flat faces, and is fitted to no case, but wasn't built blind to any. Growth counted, self-limited or not, at any temperature that the paper tried, unless one foreign solid stayed favoured. The figures are rev-vdW-DF2's. Its new cases are too few for a pass. Of 6 processes that grew the metal, it grew it in 3, but all of those are just old cases with one more dose. In 6 that grew an oxide or a nitride, it grew no metal, but nothing else either. For 7 precursors, its temperatures of decomposition were a mean 219 K from the published ones (42% of the absolute temperature; +162 K with its sign), or 120 K (23%; +40 K) if their carbon can become graphite, against 85 K for guessing their median. Many of the published ones are only upper bounds, and one is disputed. On the old cases, which are no test of the changes, it grew the metal in 19 of the 24 that did (RPBE in 4, and rev-vdW-DF2 in 2 if every adsorbate crowds every other), and wrongly in 3 of the 11 that didn't. It was off by 78 K (16%; +58 K) in 18 lowest reported temperatures of growth, against 47 K for guessing, and by 267 K (50%; +255 K) in 8 of decomposition, or 126 K (24%; +37 K) with graphite, against 86 K. Temperatures outside 50 to 650 °C count as those ends, and without graphite 9 of the 15 precursors didn't decompose below 650 °C. Most of the processes that grew the metal burn the ligands of Ru, Rh or Ir, and none confirms the model's growth from a chloride, or of a silicide or an aluminide. The model also missed our pass mark on published processes for Co, Cu, Ni, Pt, W and four nitrides, with no silicide or aluminide among them. They were listed beforehand, but the model was then changed after runs on closely related cycles, and a few weren't calculated. In rev-vdW-DF2 it grew the metal in 13 of 15 that did (7 if every adsorbate crowds every other, and 4 in RPBE), though two of those were only a Cu precursor's own decomposition. The count stayed at 13 until more of nitrogen's steps were added, which made it 14, but that came after these results had been seen, so the gain is no test. It grew the metal in just 2 of 12 more that had been set aside as poorer tests. It grew a conducting nitride in 2 of 10 that did, and only from 450 °C. Of 28 that gave an oxide, another nitride or nothing, it wrongly grew the conductor in 11 (4 with that crowding), and nothing in 14. With O₂ or O₃ as the only co-reactant, all 12 processes of Co, Cu, Ni and W really gave oxides, but it gave the metal in 7. It was off by a mean 122 K (23% of the absolute temperature; +89 K with its sign) in 11 lowest reported temperatures of growth, most of all on the nitrides, against 79 K for guessing their median. In 11 temperatures of decomposition, many only bounds and none on Cu or Ni, it was off by 264 K (51%; +264 K), or 135 K (26%; +84 K) with graphite, against 66 K. Those figures count as 650 °C the 2 that didn't grow below that, and the 7 that didn't decompose (1 with graphite)."], "members": [{"member": "Mo(110)", "note": "No temperature can be given in RPBE. The precursor's carbon has no sink in the model's main runs, so any that stays shuts the face, and limits the growth by assumption. A lack of deposition by the precursor alone, or a window's upper end, is therefore no sign that it's stable. In the other limit, if its carbon can also become graphite with no barrier, which may be too easy, the precursor alone first goes on depositing at 525 °C in rev-vdW-DF2. Only bare C atoms and chains become graphite, so any other fragments can jam the face, and delay that by over 100 K. Near or below the simulated amounts of C*, DFT's layers rebuild the face or react, so their saturation is unsure, and a real face may go on reacting.", "rev-vdW-DF2": 798.0, "r²SCAN+rVV10": 848.0, "optB88-vdW": 798.0}, {"member": "β-Mo₂N(001)", "note": "No temperature can be given in RPBE. With shared crowding, 448 K. On a nitride the model has only some of the states through which a real cycle may run, and the metal has to lose its halogens and organic ligands before it joins the film. That can decide the outcome, so a lack of growth may be false. The precursor's carbon has no sink in the model's main runs, so any that stays shuts the face, and limits the growth by assumption. A lack of deposition by the precursor alone, or a window's upper end, is therefore no sign that it's stable. In the other limit, if its carbon can also become graphite with no barrier, which may be too easy, the precursor alone first goes on depositing at 300 °C in rev-vdW-DF2. Only bare C atoms and chains become graphite, so any other fragments can jam the face, and delay that by over 100 K. Near or below the simulated amounts of C* and N*, DFT's layers rebuild the face or react, so their saturation is unsure, and a real face may go on reacting.", "rev-vdW-DF2": 573.0, "r²SCAN+rVV10": 548.0, "optB88-vdW": 548.0}], "agreement": {"margin": 25.0, "all methods": {"on_each_member's_sign": {"agree": 2, "disagree": 0}, "on_each_pair's_order": {"agree": 1, "disagree": 0}}, "r²SCAN+rVV10 against rev-vdW-DF2": {"on_each_member's_sign": {"agree": 2, "disagree": 0}, "on_each_pair's_order": {"agree": 1, "disagree": 0}, "mean_difference": 12.5, "mean_absolute_difference_as_percent_of_the_mean_size": 5.5, "mean_absolute_difference_in_changes_between_members_as_percent_of_their_mean_size": 33.3}, "optB88-vdW against rev-vdW-DF2": {"on_each_member's_sign": {"agree": 2, "disagree": 0}, "on_each_pair's_order": {"agree": 1, "disagree": 0}, "mean_difference": -12.5, "mean_absolute_difference_as_percent_of_the_mean_size": 1.8, "mean_absolute_difference_in_changes_between_members_as_percent_of_their_mean_size": 11.1}}}, {"quantity": "the width of the film's window of self-limited growth up to 400 °C, in K (25 for each temperature in it)", "methods_and_checks": ["Our own mean-field simulations of thermal ALD on one face of the film, every 25 °C from 50 to 650 °C, with rate constants from plane-wave DFT: rev-vdW-DF2's structures and vibrations, and each functional's single points. Doses are 10 Pa of the precursor for 2 s and 100 Pa of each co-reactant for 10 s. optB88-vdW is close kin to rev-vdW-DF2, and RPBE has no dispersion, which can give a molecule a false barrier to landing. The model has only the film's own surface and buries free carbon only where a quantity says so, so it can miss the decomposition that ends a real window. It assumes that by-products never return, so that an uphill cycle can run, that a dose of Si or B limits itself, and that just one layer of a compound film can react in a cycle, and mixes freely. It also assumes that H and a co-reactant's own species don't crowd the precursor's, though in DFT's layers they do. Many windows rest on that, so a note gives rev-vdW-DF2's value with shared crowding where it differs. Each cycle has its own list of steps, whose choice can change a carbon-bearing precursor's growth hundreds of times, and decide whether there is any. A full layer can jam, since a step's products need their whole size in it, which can give a false lack of growth. Growth can be very sensitive to those sizes: making one residue 7% smaller cut one cycle's a hundredfold, and giving fragments that differ only in H their own sizes, in place of one, moved some onsets by over 200 K, in several functionals alike. Growth counts as the film's where it's near its composition, the precursor doesn't go on depositing with its residues, and no one foreign solid stays favoured, with over one atom a nm² of its foreign elements on the face, through all the doses (in unlimited growth, the precursor's) of the last cycle, or of most of the last ones where they swing. One usually is after some dose, so a real film may be impure. Growth doesn't count as self-limited where a longer dose of the precursor, or of a co-reactant with Al or Zn, was found to raise the deposit steeply, to several layers. All four functionals put every checked deposition from a halide, a carbonyl or RuO4 too far uphill, by about half of its enthalpy's mean size, so a lack of growth, or etching, may be false even where they agree. This model missed our pass mark against published processes (70% of each outcome right, and temperatures within 50 K, better than guessing their median and 75% in order). So did an earlier version, whose cases guided its changes. It ran at its own doses, on flat faces, and is fitted to no case, but wasn't built blind to any. Growth counted, self-limited or not, at any temperature that the paper tried, unless one foreign solid stayed favoured. The figures are rev-vdW-DF2's. Its new cases are too few for a pass. Of 6 processes that grew the metal, it grew it in 3, but all of those are just old cases with one more dose. In 6 that grew an oxide or a nitride, it grew no metal, but nothing else either. For 7 precursors, its temperatures of decomposition were a mean 219 K from the published ones (42% of the absolute temperature; +162 K with its sign), or 120 K (23%; +40 K) if their carbon can become graphite, against 85 K for guessing their median. Many of the published ones are only upper bounds, and one is disputed. On the old cases, which are no test of the changes, it grew the metal in 19 of the 24 that did (RPBE in 4, and rev-vdW-DF2 in 2 if every adsorbate crowds every other), and wrongly in 3 of the 11 that didn't. It was off by 78 K (16%; +58 K) in 18 lowest reported temperatures of growth, against 47 K for guessing, and by 267 K (50%; +255 K) in 8 of decomposition, or 126 K (24%; +37 K) with graphite, against 86 K. Temperatures outside 50 to 650 °C count as those ends, and without graphite 9 of the 15 precursors didn't decompose below 650 °C. Most of the processes that grew the metal burn the ligands of Ru, Rh or Ir, and none confirms the model's growth from a chloride, or of a silicide or an aluminide. The model also missed our pass mark on published processes for Co, Cu, Ni, Pt, W and four nitrides, with no silicide or aluminide among them. They were listed beforehand, but the model was then changed after runs on closely related cycles, and a few weren't calculated. In rev-vdW-DF2 it grew the metal in 13 of 15 that did (7 if every adsorbate crowds every other, and 4 in RPBE), though two of those were only a Cu precursor's own decomposition. The count stayed at 13 until more of nitrogen's steps were added, which made it 14, but that came after these results had been seen, so the gain is no test. It grew the metal in just 2 of 12 more that had been set aside as poorer tests. It grew a conducting nitride in 2 of 10 that did, and only from 450 °C. Of 28 that gave an oxide, another nitride or nothing, it wrongly grew the conductor in 11 (4 with that crowding), and nothing in 14. With O₂ or O₃ as the only co-reactant, all 12 processes of Co, Cu, Ni and W really gave oxides, but it gave the metal in 7. It was off by a mean 122 K (23% of the absolute temperature; +89 K with its sign) in 11 lowest reported temperatures of growth, most of all on the nitrides, against 79 K for guessing their median. In 11 temperatures of decomposition, many only bounds and none on Cu or Ni, it was off by 264 K (51%; +264 K), or 135 K (26%; +84 K) with graphite, against 66 K. Those figures count as 650 °C the 2 that didn't grow below that, and the 7 that didn't decompose (1 with graphite)."], "members": [{"member": "Mo(110)", "note": "The precursor's carbon has no sink in the model's main runs, so any that stays shuts the face, and limits the growth by assumption. A lack of deposition by the precursor alone, or a window's upper end, is therefore no sign that it's stable. In the other limit, if its carbon can also become graphite with no barrier, which may be too easy, the precursor alone first goes on depositing at 525 °C in rev-vdW-DF2. Only bare C atoms and chains become graphite, so any other fragments can jam the face, and delay that by over 100 K. Near or below the simulated amounts of C*, DFT's layers rebuild the face or react, so their saturation is unsure, and a real face may go on reacting.", "rev-vdW-DF2": 0.0, "r²SCAN+rVV10": 0.0, "optB88-vdW": 0.0, "RPBE": 0.0}, {"member": "β-Mo₂N(001)", "note": "On a nitride the model has only some of the states through which a real cycle may run, and the metal has to lose its halogens and organic ligands before it joins the film. That can decide the outcome, so a lack of growth may be false. The precursor's carbon has no sink in the model's main runs, so any that stays shuts the face, and limits the growth by assumption. A lack of deposition by the precursor alone, or a window's upper end, is therefore no sign that it's stable. In the other limit, if its carbon can also become graphite with no barrier, which may be too easy, the precursor alone first goes on depositing at 300 °C in rev-vdW-DF2. Only bare C atoms and chains become graphite, so any other fragments can jam the face, and delay that by over 100 K. Near or below the simulated amounts of C* and N*, DFT's layers rebuild the face or react, so their saturation is unsure, and a real face may go on reacting.", "rev-vdW-DF2": 0.0, "r²SCAN+rVV10": 0.0, "optB88-vdW": 0.0, "RPBE": 0.0}], "agreement": {"margin": 25.0, "all methods but RPBE": {"on_each_member's_sign": {"agree": 0, "disagree": 0, "too_close_to_tell": 2}, "on_each_pair's_order": {"agree": 0, "disagree": 0, "too_close_to_tell": 1}}, "all methods": {"on_each_member's_sign": {"agree": 0, "disagree": 0, "too_close_to_tell": 2}, "on_each_pair's_order": {"agree": 0, "disagree": 0, "too_close_to_tell": 1}}, "r²SCAN+rVV10 against rev-vdW-DF2": {"on_each_member's_sign": {"agree": 0, "disagree": 0, "too_close_to_tell": 2}, "on_each_pair's_order": {"agree": 0, "disagree": 0, "too_close_to_tell": 1}, "mean_difference": 0.0, "mean_absolute_difference_as_percent_of_the_mean_size": null, "mean_absolute_difference_in_changes_between_members_as_percent_of_their_mean_size": null}, "optB88-vdW against rev-vdW-DF2": {"on_each_member's_sign": {"agree": 0, "disagree": 0, "too_close_to_tell": 2}, "on_each_pair's_order": {"agree": 0, "disagree": 0, "too_close_to_tell": 1}, "mean_difference": 0.0, "mean_absolute_difference_as_percent_of_the_mean_size": null, "mean_absolute_difference_in_changes_between_members_as_percent_of_their_mean_size": null}, "RPBE against rev-vdW-DF2": {"on_each_member's_sign": {"agree": 0, "disagree": 0, "too_close_to_tell": 2}, "on_each_pair's_order": {"agree": 0, "disagree": 0, "too_close_to_tell": 1}, "mean_difference": 0.0, "mean_absolute_difference_as_percent_of_the_mean_size": null, "mean_absolute_difference_in_changes_between_members_as_percent_of_their_mean_size": null}}}]}